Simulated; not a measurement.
{"property": "segregation of a dopant, solute or vacancy to a planar fault", "host": "SiC", "host_structure": "4H", "fault": "double Shockley stacking fault (6,2) on (0 0 0 1)", "guest": "Zr on a site of Si, neutral", "series": ["Guests on sites of Si at the double Shockley stacking fault (6,2) on (0 0 0 1) in 4H-SiC"], "definition": "A segregation energy is that of the cell with the guest at a site, less that with it at the reference, 14.2 Å from the fault's middle. A negative one means that the fault binds the guest. The fault's numbers are Zhdanov's, counted towards the Si face. The record is for this charge alone, which needn't be the stable one. The perfect crystal has two unlike sites, and the reference is the lower, which is cubic. Far from the fault the hexagonal one lies 0.251 eV higher in r²SCAN, and that much of such a site's energy isn't the fault's doing.", "method": "r²SCAN in VASP 6.6.1, with plane waves and PAW, in a fixed periodic cell of 288 sites, in which the faults lie 30 Å apart and the guest 10.7 Å from its images. The learned potential PET-MAD, which knows no charge, relaxed 24 starts, with the guest or its neighbours pushed off each site. r²SCAN relaxed every atom, from each ideal site, shaken and without symmetry. It took the PAW files C, Si and Zr_sv, and our own optimiser moved the atoms. Any Bader charges are critic2's, on VASP's grid, and any moments are within the PAW spheres. The plane waves had a cutoff of 500 eV, with Gaussian smearing of 0.01 eV, and energies are taken to zero width. The k-mesh was 2×2×1, shifted off Γ. Each final structure was run with and without spin, unless it had closed shells and a gap of over 0.4 eV, and the lower state kept. HSE06 and PBEsol repeated the main sites as single points on r²SCAN's structures, at 500 and 500 eV. The structures were scaled by 1.001 for PBEsol, which brings the pure host to that functional's own volume. HSE06 began from r²SCAN's spin, at the one k-point (¼, ¼, ¼) and with a coarser grid for the orbitals, and its energies add r²SCAN's change from those to its own mesh and grid. There is no spin–orbit coupling, and no vibration or temperature. Neighbours are listed out to 2.30 Å, or to 1.22 times the nearest one's distance if that is more. The clean fault's and the perfect crystal's values are from smaller cells, with their own meshes and cutoffs.", "known_errors": "No segregation energy has been checked against a measurement. Wider or longer cells moved ten guests' energies by 0.003 eV (3%) on average, and at most by 0.019. A search with about three times the starts, and harder shakes, changed one of 32 cases drawn at random by over 0.01 eV: an interstitial H, by 0.08. None of those guests had a lone pair. Any checks and tests that are quoted were made in another program, our DFT code, on like cells. On 33 cases in semiconductors, the two programs' segregation energies differed on average by 0.005 eV (2%) in r²SCAN and 0.004 (2%) in HSE06, and at most by 0.04 of 1.5 eV.", "segregation_energy_on_the_site_nearest_the_fault's_middle_eV": {"r2SCAN": 0.218, "HSE06": 0.223, "PBEsol": 0.169}, "agreement": "The methods agree on the sign. They span 0.054, or 27% of their mean size.", "lowest_site_near_the_fault": {"height_ang": 4.08, "segregation_energy_eV": {"r2SCAN": 0.211, "HSE06": 0.214, "PBEsol": 0.164}}, "sites": [{"height_ang": -0.95, "segregation_energy_eV": {"r2SCAN": 0.218, "HSE06": 0.223, "PBEsol": 0.169}, "r2SCAN": {"without_the_guest": {"stacking": "cubic", "neighbours_ang": "3 C at 1.883, 1 C at 1.888"}, "neighbours_ang": "3 C at 2.104, 1 C at 2.112", "move_off_the_site_ang": 0.01, "bader_charge_e": 2.0, "gap_on_a_mesh_that_misses_the_band_edges_eV": 2.29}}, {"height_ang": 1.57, "segregation_energy_eV": {"r2SCAN": 0.217, "HSE06": 0.222, "PBEsol": 0.168}, "r2SCAN": {"without_the_guest": {"stacking": "cubic", "neighbours_ang": "3 C at 1.883, 1 C at 1.888"}, "neighbours_ang": "3 C at 2.104, 1 C at 2.112", "move_off_the_site_ang": 0.01, "bader_charge_e": 2.0, "gap_on_a_mesh_that_misses_the_band_edges_eV": 2.28}}, {"height_ang": -3.46, "segregation_energy_eV": {"r2SCAN": 0.228}, "r2SCAN": {"without_the_guest": {"stacking": "cubic", "neighbours_ang": "3 C at 1.883, 1 C at 1.888"}, "neighbours_ang": "3 C at 2.104, 1 C at 2.113", "move_off_the_site_ang": 0.0, "bader_charge_e": 2.0, "gap_on_a_mesh_that_misses_the_band_edges_eV": 2.3}}, {"height_ang": 4.08, "segregation_energy_eV": {"r2SCAN": 0.211, "HSE06": 0.214, "PBEsol": 0.164}, "r2SCAN": {"without_the_guest": {"stacking": "cubic", "neighbours_ang": "4 C at 1.884"}, "neighbours_ang": "3 C at 2.104, 1 C at 2.112", "move_off_the_site_ang": 0.01, "bader_charge_e": 2.0, "gap_on_a_mesh_that_misses_the_band_edges_eV": 2.28}}, {"height_ang": -13.53, "segregation_energy_eV": {"r2SCAN": 0.251}, "r2SCAN": {"without_the_guest": {"stacking": "hexagonal", "neighbours_ang": "3 C at 1.885, 1 C at 1.892"}, "neighbours_ang": "4 C at 2.106", "move_off_the_site_ang": 0.0, "bader_charge_e": 2.0, "gap_on_a_mesh_that_misses_the_band_edges_eV": 2.33}}, {"height_ang": 14.15, "role": "the reference", "stands_at_eV": 0.0, "r2SCAN": {"without_the_guest": {"stacking": "cubic", "neighbours_ang": "4 C at 1.883"}, "neighbours_ang": "3 C at 2.108, 1 C at 2.135", "move_off_the_site_ang": 0.07, "bader_charge_e": 2.0, "gap_on_a_mesh_that_misses_the_band_edges_eV": 2.3}}], "relaxation_volume_at_the_reference_from_the_cell's_pressure_r2SCAN_ang3": 10.8, "clean_fault_r2SCAN": {"energy_mJ_per_m2": -1.0, "expansion_along_the_normal_ang": -0.014, "volume_for_each_site_ang3": 10.31}, "perfect_crystal_r2SCAN": {"space_group": "P6_3mc (186)", "unstrained_cell_to_which_the_indices_refer": {"a_ang": 3.076, "b_ang": 3.076, "c_ang": 10.071, "alpha": 90.0, "beta": 90.0, "gamma": 120.0}, "bulk_modulus_at_fixed_shape_and_sites_GPa": 228, "unstrained_gap_on_its_own_denser_mesh_eV": 2.61}, "structures_r2SCAN": {"about": "The atoms are those nearest the guest, in Å from it, with z along the fault's normal.", "cell_ang": [[9.228, -5.328, 0.0], [0.0, 10.655, 0.0], [-1.538, 0.888, 30.199]], "at_a_height_of_-0.95_ang": ["Zr 0.000 0.000 0.000", "C 1.715 -0.990 -0.712", "C -1.715 -0.990 -0.712", "C 0.000 1.980 -0.712", "C 0.000 0.000 2.112", "Si 1.551 2.708 -0.013", "Si -1.570 -2.697 -0.013", "Si 1.570 -2.697 -0.014", "Si -3.120 -0.011 -0.014", "Si -1.550 2.708 -0.014", "Si 3.121 -0.011 -0.014", "Si 1.554 0.897 2.562", "Si 0.000 -1.794 2.562", "Si -1.554 0.897 2.562", "Si 1.569 -0.906 -2.560", "Si -1.570 -0.906 -2.560", "Si 0.000 1.813 -2.560"], "at_the_reference": ["Zr 0.000 0.000 0.000", "C -1.740 -1.005 -0.636", "C 1.740 -1.005 -0.636", "C 0.000 2.010 -0.637", "C 0.001 -0.001 2.135", "C 0.000 0.000 -3.029", "Si -1.587 -0.916 -2.477", "Si 1.586 -0.916 -2.477", "Si 0.000 1.833 -2.477", "Si 1.553 2.714 0.064", "Si -3.127 -0.012 0.064", "Si -1.553 2.714 0.065", "Si 3.127 -0.012 0.064", "Si -1.573 -2.702 0.064", "Si 1.574 -2.702 0.064", "Si -1.548 0.894 2.624", "Si 1.549 0.894 2.624", "Si 0.001 -1.789 2.624"]}, "run_times": ["r²SCAN relaxation of the perfect crystal, in VASP (8 atoms): 614 s on 16 vCPUs (AMD EPYC).", "r²SCAN relaxation of a fault, with single points of it and of the perfect crystal, in VASP (24 atoms): 540 s on 32 vCPUs (AMD EPYC).", "a search of a guest's sites and forms on the learned potential PET-MAD (288 atoms): 186 s on 16 vCPUs (AMD EPYC).", "r²SCAN runs of the wide cell without a guest, in VASP, 2 runs (288 atoms): 914 to 5,371 s each on 32 vCPUs (AMD EPYC, Intel Xeon).", "r²SCAN relaxation and single point of a guest at one site, in VASP, 6 runs (288 atoms): 2,241 to 4,718 s each on 32 vCPUs (AMD EPYC, Intel Xeon).", "HSE06 single points on r²SCAN's structures, in VASP, 4 runs (288 atoms): 2,092 to 3,058 s each on 32 vCPUs (AMD EPYC, Intel Xeon).", "PBEsol search for the perfect crystal's volume, in VASP (8 atoms): 41 s on 16 vCPUs (AMD EPYC).", "PBEsol single points on r²SCAN's structures, in VASP, 4 runs (288 atoms): 440 to 477 s each on 32 vCPUs (AMD EPYC, Intel Xeon)."]}